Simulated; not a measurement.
{"material": "Fddd Sc₂S₃(001) on P4₂/nmc HfO₂(100)", "family": "junctions of semiconductors and insulators", "design": {"substrate": "HfO2 P4_2/nmc", "film": "Sc2S3", "fit": 1}, "method": "One abrupt interface between two stoichiometric slabs in vacuum, at 0 K, with the film strained to the substrate. Indices are on the axes of each space group's standard setting. Each crystal was relaxed beforehand in r²SCAN+rVV10 in VASP. The learned potential PET-MAD ranked its faces and endings, and with D3 chose the arrangement, and but for magnetic metals and some other magnets set the film's thinning and inner displacements and each slab's far face, which DFT holds as they are. r²SCAN+rVV10 in our DFT code (PAW, 480 eV, dipole correction) relaxed up to 6 Å on each side of the interface, and the same atoms of each slab alone, for up to three pairs of endings. The values are those of the pair with the highest work of separation less the cost of its two cuts, which is the potential's less what the bare slabs gain in DFT. Band edges are those of the unstrained bulk crystals in HSE06, plus any spin–orbit shift from r²SCAN in VASP, lined up by the atoms' potentials in each slab's middle, and followed to the interface along any field there.", "check_against_measurements": {"summary": "The valence offsets were compared with published measurements on 103 pairs, whatever face was measured, and the conduction offsets on 40, many of them derived from measured gaps. They were 0.91 and 0.93 eV off (root mean square). Half of the valence offsets were within 0.38 eV, but 19 missed by over 1 eV, and the worst by 3.9 eV. Sorted afterwards, those with a face that is said to be made neutral by a partly filled plane, or with a warning of a field, did no better than predicting no change, and those with a gap of over 6 eV were about 1.2 eV off. The work and the dipole are unchecked. About a fifth of the library was added after this comparison: most of its magnets, ordered alloys and semimetals, every crystal of over 24 atoms, and those with Pr, Nd or a noble gas.", "properties": {"valence offset": {"bar": "missed, with a mean error in a change of 0.92 eV, against a bar of 0.35 and 1.76 for predicting no change", "least_change_taken_as_resolved": "0.95 eV"}, "conduction offset": {"bar": "missed, with a mean error in a change of 0.70 eV, against a bar of 0.35 and 1.42 for predicting no change", "least_change_taken_as_resolved": "0.95 eV"}}}, "known_limit": "Our DFT code often warns that a k-mesh, which is shifted off Γ, lacks the crystal's symmetry. For 107 bulk crystals with that warning, the HSE06 gaps were within 0.1 eV of VASP's. Its effect on the slabs is untested.", "warnings": ["Nothing tests whether the two crystals would react, or whether this interface could be grown. Other faces, endings or oxygen contents can give very different values."], "substrate": {"formula": "HfO2", "space_group": "P4_2/nmc", "lattice_lengths_A": [3.564, 3.564, 5.152], "face": "(100)", "cells_in_the_ending": 1, "outer_planes_before_relaxing": "HfO₂, HfO₂ at 1.8 Å", "hse06_gap_eV": 6.3, "r2scan_rvv10_gap_without_spin_orbit_coupling_eV": 5.16, "spin_orbit_coupling_included": true, "bare_ionisation_energy_eV": 7.19, "bare_electron_affinity_eV": 0.88}, "film": {"formula": "Sc2S3", "space_group": "Fddd", "lattice_lengths_A": [7.385, 10.382, 22.053], "face": "(001)", "cells_in_the_ending": 1, "outer_planes_before_relaxing": "ScS₂, Sc₂S₂ at 1.8 Å", "note": "The lattice lengths are the unstrained crystal's, and the bare levels the strained film's.", "hse06_gap_eV": 1.93, "r2scan_rvv10_gap_without_spin_orbit_coupling_eV": 1.31, "spin_orbit_coupling_included": false, "bare_ionisation_energy_eV": 5.94, "bare_electron_affinity_eV": 4.01}, "fit": "1 cell of Sc₂S₃(001) on 2 of HfO₂(100), with [1-10] along [011], in 36.7 Å² and 106 atoms; the film is strained by −0.8% and −3.5% in the plane and +1.4% along its normal", "values": {"valence_offset_eV": 2.45, "conduction_offset_eV": -1.93, "work_of_separation_J_per_m2": 1.42, "shortest_distance_across_A": 2.11, "interface_dipole_eV": 1.2, "alignment": "straddling (type I), with the lower conduction edge in Sc₂S₃ and the higher valence edge in Sc₂S₃"}, "standard_errors": {}, "definitions": {"valence_offset_eV": "The film's valence edge less the substrate's.", "conduction_offset_eV": "The film's conduction edge less the substrate's.", "work_of_separation_J_per_m2": "The energy to part the interface into two relaxed slabs, with the film still strained.", "shortest_distance_across_A": "The shortest distance between an atom of the substrate and one of the film.", "interface_dipole_eV": "How far joining raises the film's levels against the substrate's, from where a common vacuum level puts them."}, "search": ["the learned potential PET-MAD, with D3's dispersion, relaxed 32 placings, and has a work of separation of 1.53 J/m² for this one", "HfO₂ ends, before relaxing and in one cell of its face, in HfO₂, HfO₂ at 1.8 Å", "Sc₂S₃ ends, before relaxing and in one cell of its face, in ScS₂, Sc₂S₂ at 1.8 Å"], "other_endings": [], "bonding": "shortest distance across 2.11 Å (Sc–O, the film's atom first); contacts within 1.17 times their covalent radii and 0.7 Å of both atoms' shortest: Sc–O 5.4 per nm² at 2.11–2.18 Å, S–Hf 5.4 per nm² at 2.56–2.57 Å", "structure": {"cell_A": [[3.564, 5.152, 0.0], [-3.564, 5.152, 0.0], [0.0, 0.0, 53.76]], "symbols": "Hf O O Hf O O Hf O O Hf O O Hf O O Hf O O Hf O O Hf O O Hf O O Hf O O Hf O O Hf O O Hf O O Hf O O Hf O O Hf O O Hf O O Hf O O Hf O O Hf O O Hf O O Hf O O Sc S S Sc S S Sc S S Sc Sc S S Sc S S Sc S S Sc Sc S S Sc S S Sc S S Sc Sc S S Sc S S Sc S S Sc", "substrate_atoms": 66, "positions_from_the_learned_potential_A": [[-0.0, 2.05, 6.85], [-1.78, 6.06, 6.51], [1.78, 3.34, 6.57], [-1.78, 4.68, 8.11], [0.0, 0.69, 8.36], [-0.0, 3.31, 8.41], [0.0, 2.52, 10.34], [-1.78, 6.72, 10.33], [1.78, 4.14, 10.17], [-1.78, 5.15, 12.01], [0.0, 1.04, 12.01], [-0.0, 3.61, 12.01], [0.0, 2.58, 13.79], [-1.78, 6.69, 13.79], [1.78, 4.11, 13.79], [-1.78, 5.15, 15.58], [0.0, 1.04, 15.58], [-0.0, 3.61, 15.58], [0.0, 2.58, 17.36], [-1.78, 6.69, 17.36], [1.78, 4.11, 17.36], [-1.78, 5.15, 19.14], [0.0, 1.04, 19.14], [-0.0, 3.61, 19.14], [0.0, 2.53, 20.85], [-1.78, 6.69, 20.92], [1.79, 4.13, 20.92], [-1.79, 4.94, 22.89], [-0.05, 0.89, 22.77], [0.1, 3.49, 22.71], [-0.01, 2.31, 24.36], [-1.8, 6.37, 24.45], [1.81, 3.74, 24.68], [-0.0, 7.2, 6.85], [1.78, 6.06, 6.51], [-1.78, 3.34, 6.57], [1.78, 4.68, 8.11], [0.0, 5.85, 8.36], [-0.0, 8.47, 8.41], [0.0, 7.67, 10.34], [1.78, 6.72, 10.33], [-1.78, 4.14, 10.17], [1.78, 5.15, 12.01], [-0.0, 6.19, 12.01], [-0.0, 8.77, 12.01], [-0.0, 7.73, 13.79], [1.78, 6.69, 13.79], [-1.78, 4.11, 13.79], [1.78, 5.15, 15.58], [-0.0, 6.19, 15.58], [-0.0, 8.77, 15.58], [-0.0, 7.73, 17.36], [1.78, 6.69, 17.36], [-1.78, 4.11, 17.36], [1.78, 5.15, 19.14], [-0.0, 6.19, 19.14], [-0.0, 8.77, 19.14], [0.0, 7.69, 20.85], [1.78, 6.71, 20.87], [-1.79, 4.12, 20.97], [1.79, 4.87, 22.88], [0.06, 6.02, 22.79], [-0.1, 8.62, 22.72], [0.02, 7.41, 24.36], [1.81, 6.22, 24.72], [-1.8, 3.58, 24.39], [1.57, 2.36, 46.97], [1.57, 4.77, 47.25], [-2.01, 5.09, 47.25], [-0.22, 4.93, 45.46], [-0.25, 2.35, 45.34], [-0.19, 7.52, 45.34], [3.35, 4.93, 45.45], [-1.98, 4.98, 43.58], [1.55, 4.89, 43.58], [1.57, 2.36, 43.48], [-0.21, 4.93, 41.68], [-0.25, 7.48, 41.64], [-0.19, 2.39, 41.64], [1.57, 7.51, 39.85], [1.55, 4.93, 39.82], [-1.98, 4.93, 39.82], [1.57, 2.36, 39.78], [-0.25, 2.39, 38.0], [-0.18, 7.48, 38.0], [-0.21, 4.93, 37.96], [1.57, 7.51, 36.09], [-1.97, 4.9, 36.05], [1.53, 4.97, 36.05], [3.35, 4.93, 34.26], [-0.19, 7.51, 34.23], [-0.23, 2.36, 34.23], [-0.22, 4.93, 34.2], [1.59, 4.97, 32.41], [-2.03, 4.9, 32.41], [1.57, 7.51, 32.37], [3.35, 4.94, 30.46], [-0.21, 2.31, 30.5], [-0.18, 7.56, 30.49], [-1.96, 7.42, 28.72], [-1.99, 4.95, 28.73], [1.45, 4.92, 28.64], [1.61, 7.62, 28.69], [-0.18, 7.73, 26.9], [-0.16, 2.14, 26.9], [2.35, 4.92, 26.34]], "relaxed_positions_A": [[-0.0, 2.05, 6.85], [-1.78, 6.06, 6.51], [1.78, 3.34, 6.57], [-1.78, 4.68, 8.11], [0.0, 0.69, 8.36], [-0.0, 3.31, 8.41], [0.0, 2.52, 10.34], [-1.78, 6.72, 10.33], [1.78, 4.14, 10.17], [-1.78, 5.15, 12.01], [0.0, 1.04, 12.01], [0.0, 3.61, 12.01], [0.0, 2.58, 13.79], [-1.78, 6.69, 13.79], [1.78, 4.11, 13.79], [-1.78, 5.15, 15.58], [0.0, 1.04, 15.58], [0.0, 3.61, 15.58], [0.0, 2.58, 17.36], [-1.78, 6.69, 17.36], [1.78, 4.11, 17.36], [-1.78, 5.15, 19.14], [0.0, 1.04, 19.14], [0.0, 3.61, 19.14], [0.0, 2.54, 20.86], [-1.78, 6.69, 20.91], [1.79, 4.14, 20.93], [-1.79, 4.94, 22.89], [-0.06, 0.9, 22.75], [0.1, 3.5, 22.71], [-0.01, 2.31, 24.35], [-1.79, 6.37, 24.42], [1.8, 3.74, 24.69], [-0.0, 7.2, 6.85], [1.78, 6.06, 6.51], [-1.78, 3.34, 6.57], [1.78, 4.68, 8.11], [0.0, 5.85, 8.36], [-0.0, 8.47, 8.41], [0.0, 7.67, 10.34], [1.78, 6.72, 10.33], [-1.78, 4.14, 10.17], [1.78, 5.15, 12.01], [0.0, 6.19, 12.01], [0.0, 8.77, 12.01], [0.0, 7.73, 13.79], [1.78, 6.69, 13.79], [-1.78, 4.11, 13.79], [1.78, 5.15, 15.58], [0.0, 6.19, 15.58], [0.0, 8.77, 15.58], [0.0, 7.73, 17.36], [1.78, 6.69, 17.36], [-1.78, 4.11, 17.36], [1.78, 5.15, 19.14], [0.0, 6.19, 19.14], [0.0, 8.77, 19.14], [-0.0, 7.69, 20.86], [1.78, 6.72, 20.84], [-1.79, 4.12, 20.96], [1.79, 4.87, 22.89], [0.06, 6.04, 22.75], [-0.1, 8.63, 22.73], [0.03, 7.41, 24.36], [1.81, 6.22, 24.7], [-1.79, 3.58, 24.39], [1.57, 2.35, 47.0], [1.57, 4.77, 47.28], [-2.0, 5.08, 47.28], [-0.22, 4.92, 45.49], [-0.25, 2.34, 45.37], [-0.18, 7.51, 45.37], [3.35, 4.92, 45.48], [-1.98, 4.97, 43.61], [1.55, 4.88, 43.61], [1.57, 2.35, 43.52], [-0.21, 4.92, 41.71], [-0.24, 7.47, 41.67], [-0.19, 2.38, 41.67], [1.57, 7.5, 39.88], [1.55, 4.92, 39.85], [-1.97, 4.92, 39.85], [1.57, 2.35, 39.82], [-0.25, 2.38, 38.03], [-0.18, 7.47, 38.03], [-0.21, 4.93, 37.99], [1.57, 7.5, 36.12], [-1.97, 4.89, 36.08], [1.54, 4.96, 36.08], [3.35, 4.92, 34.29], [-0.19, 7.5, 34.26], [-0.23, 2.35, 34.26], [-0.21, 4.93, 34.23], [1.6, 4.96, 32.44], [-2.02, 4.89, 32.44], [1.57, 7.5, 32.4], [3.35, 4.93, 30.51], [-0.2, 2.3, 30.51], [-0.17, 7.55, 30.5], [-1.97, 7.4, 28.73], [-1.99, 4.94, 28.77], [1.46, 4.91, 28.64], [1.61, 7.63, 28.69], [-0.18, 7.72, 26.9], [-0.16, 2.11, 26.9], [2.36, 4.91, 26.35]], "largest_force_eV_per_A": 0.01}, "run_times": ["structure search with the learned potential PET-MAD and D3 (106 atoms): 196 s on 16 vCPUs (AMD EPYC).", "r²SCAN+rVV10 potentials and edges of a bulk crystal in our DFT code, 2 runs (6 to 20 atoms): 4 to 6 s each on 16 vCPUs (AMD EPYC).", "HSE06 band edges of a bulk crystal in our DFT code (6 atoms): 7 s on 16 vCPUs (AMD EPYC).", "HSE06 band edges of a bulk crystal in our DFT code (20 atoms): 10 s on 60 vCPUs (AMD EPYC).", "r²SCAN+rVV10 relaxation of a slab in our DFT code, 3 runs (40 to 106 atoms): 50 to 845 s each on 16 vCPUs (Intel Xeon).", "r²SCAN+rVV10 single point of a slab in our DFT code, 3 runs (40 to 106 atoms): 37 to 110 s each on 16 vCPUs (AMD EPYC)."]}